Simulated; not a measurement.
{"formula": "RaCl2", "space_group": "Fm-3m", "property": "effective masses", "method": {"name": "r²SCAN+rVV10 without spin–orbit coupling or phonons, as the bare bands' conductivity masses, averaged over each edge's carriers at 300 K", "program": "The DFT code and BoltzTraP2 26.3.1", "known_error": "In our tests against HSE06 with spin–orbit coupling, r²SCAN's mean masses were 8% off for the electrons of 12 semiconductors and 13% off for the holes of nine, which were mostly too light."}, "notes": ["The distance to the next band is the least at one k-point, among the states within 0.1 eV of the edge.", "Spin–orbit coupling on its heavy atoms can change the masses markedly.", "The remaining notes are on the crystal's structure and ground state.", "Nearly all the compounds of Ra from which the hull is built are copies of like elements' compounds, so a missing competing phase is likelier than usual.", "The gap of a halide in r²SCAN+rVV10 is typically 25 to 35% too narrow, by our tests."], "caution": "The crystal's structure or ground state is in some doubt; see the notes after the results.", "structure": {"cell": {"a": 7.476}, "sites": [["Ra", "4a", 0, 0, 0], ["Cl", "8c", 0.25, 0.25, 0.25]], "relaxed_in": "r²SCAN+rVV10", "starting_structure": "a guess, made by putting other elements into another crystal's structure, with its cell estimated from like compounds, by learned potentials and a fit to DFT's volumes"}, "values": {"electron_mass_mₑ": 0.38, "electron_density_of_states_mass_mₑ": 0.38, "effective_density_of_conduction_states_at_300_K_per_cm3": 5.8e+18, "conduction_bottom_at": "Γ", "distance_to_the_next_conduction_band_eV": 1.29, "hole_mass_mₑ": 2.1, "hole_density_of_states_mass_mₑ": 12, "effective_density_of_valence_states_at_300_K_per_cm3": 1.1e+21, "valence_top_at": "X", "distance_to_the_next_valence_band_eV": 0.0}, "ground_state": {"method": "r²SCAN+rVV10", "program": "dft", "energy_above_hull_meV_per_atom": 15, "magnetic_order": "none"}, "notes_on_the_results": {"notes": ["The remaining notes are on the crystal's structure and ground state.", "The crystal lies 15 meV per atom above another structure of this formula, one built by analogy with a form of BaCl₂, in space group Pnma."]}, "run_times": {"this_property": ["r²SCAN+rVV10 single point with band energies, 6 runs (3 atoms, 5×5×5 k-mesh): from 4 s (bands at 29 k-points) to 10 s (bands at 320 k-points) on 4 vCPUs (AMD EPYC), summing to 46 s.", "BoltzTraP2, band interpolation and Boltzmann transport (3 atoms, 4 bands, 458 irreducible k-points): 19 s on 4 vCPUs (Intel Xeon).", "Together these used 4.3 vCPU-minutes."]}}